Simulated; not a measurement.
{"series": "Ordered monolayers: R = pentafluorophenyl; bare Rh(111); 2.68 molecules per nm²", "what_changes": "the head", "about": "These values are gathered from the members' own records, and the series may have further members that aren't given here. A pair of members is compared in the methods that have both. The methods disagree on it if two put it in opposite orders, each by more than any stated margin, and it's otherwise too close to tell if one is within that margin. Signs are counted likewise. A percentage is null where the mean size is within the margin. Agreement between methods doesn't show that they're right.", "quantities": [{"quantity": "the energy of the equation, per molecule, in eV", "methods_and_checks": ["Plane-wave PAW DFT in VASP 6.6.1, at 0 K with no vibrations. rev-vdW-DF2 relaxed the structures, and r²SCAN+rVV10, optB88-vdW and BEEF-vdW are single points on those. These calculations missed our marks against measured monolayers, as their changes of work function are off by 69 to 87%, mostly too negative, and their energies are unchecked. A second, harder search of 55 random layers found a packing over 0.1 eV lower for 3 of them, by up to 0.3 eV (16%). It moved their changes of work function, which depend strongly on the packing, by about 0.14 eV (12%) on average, and by up to 1.6 eV."], "members": [{"member": "R–COOH → RCOO* + ½ H₂", "note": "A ring has leant over, and binds the metal through its own carbons, so its values are unlike an upright layer's, which in BEEF-vdW is often the lower.", "rev-vdW-DF2": -1.65, "r²SCAN+rVV10": -2.09, "optB88-vdW": -1.7, "BEEF-vdW": -0.75}, {"member": "R–PO(OH)₂ → RPO₃H* + ½ H₂", "note": "A ring has leant over, and binds the metal through its own carbons, so its values are unlike an upright layer's, which in BEEF-vdW is often the lower.", "rev-vdW-DF2": -2.08, "r²SCAN+rVV10": -2.58, "optB88-vdW": -2.16, "BEEF-vdW": -0.9}, {"member": "R–SH → RS* + ½ H₂", "note": "A ring has leant over, and binds the metal through its own carbons, so its values are unlike an upright layer's, which in BEEF-vdW is often the lower.", "rev-vdW-DF2": -2.77, "r²SCAN+rVV10": -3.19, "optB88-vdW": -2.68, "BEEF-vdW": -1.87}], "agreement": {"margin": 0.1, "all methods": {"on_each_member's_sign": {"agree": 3, "disagree": 0}, "on_each_pair's_order": {"agree": 3, "disagree": 0}}, "r²SCAN+rVV10 against rev-vdW-DF2": {"on_each_member's_sign": {"agree": 3, "disagree": 0}, "on_each_pair's_order": {"agree": 3, "disagree": 0}, "mean_difference": -0.453, "mean_absolute_difference_as_percent_of_the_mean_size": 20.9, "mean_absolute_difference_in_changes_between_members_as_percent_of_their_mean_size": 7.1}, "optB88-vdW against rev-vdW-DF2": {"on_each_member's_sign": {"agree": 3, "disagree": 0}, "on_each_pair's_order": {"agree": 3, "disagree": 0}, "mean_difference": -0.0133, "mean_absolute_difference_as_percent_of_the_mean_size": 3.4, "mean_absolute_difference_in_changes_between_members_as_percent_of_their_mean_size": 15.2}, "BEEF-vdW against rev-vdW-DF2": {"on_each_member's_sign": {"agree": 3, "disagree": 0}, "on_each_pair's_order": {"agree": 3, "disagree": 0}, "mean_difference": 0.993, "mean_absolute_difference_as_percent_of_the_mean_size": 45.8, "mean_absolute_difference_in_changes_between_members_as_percent_of_their_mean_size": 25.0}}}, {"quantity": "the change of work function, in eV", "methods_and_checks": ["Plane-wave PAW DFT in VASP 6.6.1, at 0 K with no vibrations. rev-vdW-DF2 relaxed the structures, and r²SCAN+rVV10, optB88-vdW and BEEF-vdW are single points on those. These calculations missed our marks against measured monolayers, as their changes of work function are off by 69 to 87%, mostly too negative, and their energies are unchecked. A second, harder search of 55 random layers found a packing over 0.1 eV lower for 3 of them, by up to 0.3 eV (16%). It moved their changes of work function, which depend strongly on the packing, by about 0.14 eV (12%) on average, and by up to 1.6 eV."], "members": [{"member": "R–COOH → RCOO* + ½ H₂", "note": "A ring has leant over, and binds the metal through its own carbons, so its values are unlike an upright layer's, which in BEEF-vdW is often the lower.", "rev-vdW-DF2": 0.47, "r²SCAN+rVV10": 0.54, "optB88-vdW": 0.54, "BEEF-vdW": 0.71}, {"member": "R–PO(OH)₂ → RPO₃H* + ½ H₂", "note": "A ring has leant over, and binds the metal through its own carbons, so its values are unlike an upright layer's, which in BEEF-vdW is often the lower.", "rev-vdW-DF2": 0.53, "r²SCAN+rVV10": 0.64, "optB88-vdW": 0.6, "BEEF-vdW": 0.78}, {"member": "R–SH → RS* + ½ H₂", "note": "A ring has leant over, and binds the metal through its own carbons, so its values are unlike an upright layer's, which in BEEF-vdW is often the lower.", "rev-vdW-DF2": 0.05, "r²SCAN+rVV10": 0.1, "optB88-vdW": 0.12, "BEEF-vdW": 0.28}], "agreement": {"margin": 0.3, "all methods": {"on_each_member's_sign": {"agree": 2, "disagree": 0, "too_close_to_tell": 1}, "on_each_pair's_order": {"agree": 2, "disagree": 0, "too_close_to_tell": 1}}, "r²SCAN+rVV10 against rev-vdW-DF2": {"on_each_member's_sign": {"agree": 2, "disagree": 0, "too_close_to_tell": 1}, "on_each_pair's_order": {"agree": 2, "disagree": 0, "too_close_to_tell": 1}, "mean_difference": 0.0767, "mean_absolute_difference_as_percent_of_the_mean_size": 21.9, "mean_absolute_difference_in_changes_between_members_as_percent_of_their_mean_size": 12.5}, "optB88-vdW against rev-vdW-DF2": {"on_each_member's_sign": {"agree": 2, "disagree": 0, "too_close_to_tell": 1}, "on_each_pair's_order": {"agree": 2, "disagree": 0, "too_close_to_tell": 1}, "mean_difference": 0.07, "mean_absolute_difference_as_percent_of_the_mean_size": 20.0, "mean_absolute_difference_in_changes_between_members_as_percent_of_their_mean_size": 0.0}, "BEEF-vdW against rev-vdW-DF2": {"on_each_member's_sign": {"agree": 2, "disagree": 0, "too_close_to_tell": 1}, "on_each_pair's_order": {"agree": 2, "disagree": 0, "too_close_to_tell": 1}, "mean_difference": 0.24, "mean_absolute_difference_as_percent_of_the_mean_size": 68.6, "mean_absolute_difference_in_changes_between_members_as_percent_of_their_mean_size": 4.2}}}]}